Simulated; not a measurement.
{"material": "P2₁/c La₂SiO₅(10-1) on R-3 CaPdF₆(01-12)", "family": "junctions of semiconductors and insulators", "design": {"substrate": "CaPdF6", "film": "La2SiO5", "fit": 1}, "method": "One abrupt interface between two stoichiometric slabs in vacuum, at 0 K, with the film strained to the substrate. Indices are on the axes of each space group's standard setting. Each crystal was relaxed beforehand in r²SCAN+rVV10 in VASP. The learned potential PET-MAD ranked its faces and endings, and with D3 chose the arrangement, and but for magnetic metals and some other magnets set the film's thinning and inner displacements and each slab's far face, which DFT holds as they are. r²SCAN+rVV10 in our DFT code (PAW, 480 eV, dipole correction) relaxed up to 6 Å on each side of the interface, and the same atoms of each slab alone, for up to three pairs of endings. The values are those of the pair with the highest work of separation less the cost of its two cuts, which is the potential's less what the bare slabs gain in DFT. Band edges are those of the unstrained bulk crystals in HSE06, plus any spin–orbit shift from r²SCAN in VASP, lined up by the atoms' potentials in each slab's middle, and followed to the interface along any field there.", "check_against_measurements": {"summary": "The valence offsets were compared with published measurements on 103 pairs, whatever face was measured, and the conduction offsets on 40, many of them derived from measured gaps. They were 0.91 and 0.93 eV off (root mean square). Half of the valence offsets were within 0.38 eV, but 19 missed by over 1 eV, and the worst by 3.9 eV. Sorted afterwards, those with a face that is said to be made neutral by a partly filled plane, or with a warning of a field, did no better than predicting no change, and those with a gap of over 6 eV were about 1.2 eV off. The work and the dipole are unchecked. About a fifth of the library was added after this comparison: most of its magnets, ordered alloys and semimetals, every crystal of over 24 atoms, and those with Pr, Nd or a noble gas.", "properties": {"valence offset": {"bar": "missed, with a mean error in a change of 0.92 eV, against a bar of 0.35 and 1.76 for predicting no change", "least_change_taken_as_resolved": "0.95 eV"}, "conduction offset": {"bar": "missed, with a mean error in a change of 0.70 eV, against a bar of 0.35 and 1.42 for predicting no change", "least_change_taken_as_resolved": "0.95 eV"}}}, "known_limit": "Our DFT code often warns that a k-mesh, which is shifted off Γ, lacks the crystal's symmetry. For 107 bulk crystals with that warning, the HSE06 gaps were within 0.1 eV of VASP's. Its effect on the slabs is untested.", "warnings": ["Only those faces of La₂SiO₅ that have small cells were tried, so it may have one of lower energy.", "Nothing tests how far the two crystals would react in time, or whether this interface could be grown. Other faces, endings or oxygen contents can give very different values."], "substrate": {"formula": "CaPdF6", "space_group": "R-3", "lattice_lengths_A": [5.058, 5.058, 14.7], "face": "(01-12)", "cells_in_the_ending": 1, "outer_planes_before_relaxing": "F, F₂ at 1.0 Å, CaPd at 1.7 Å, F₂ at 2.3 Å", "on_the_relaxed_bare_face": "each element's outermost atom lies at a depth of 0.0 Å for F, 1.6 Å for Pd and 1.7 Å for Ca", "hse06_gap_eV": 4.43, "r2scan_rvv10_gap_without_spin_orbit_coupling_eV": 2.65, "spin_orbit_coupling_included": true, "bare_ionisation_energy_eV": 10.47, "bare_electron_affinity_eV": 6.03}, "film": {"formula": "La2SiO5", "space_group": "P2_1/c", "lattice_lengths_A": [9.279, 7.502, 7.012], "face": "(10-1)", "cells_in_the_ending": 1, "outer_planes_before_relaxing": "O₂, O₃ at 0.4 Å, La₂Si at 1.0 Å, La₂Si at 1.3 Å", "on_the_relaxed_bare_face": "each element's outermost atom lies at a depth of 0.0 Å for O, 0.6 Å for La and 0.9 Å for Si", "note": "The lattice lengths are the unstrained crystal's, and the bare levels the strained film's.", "hse06_gap_eV": 6.24, "r2scan_rvv10_gap_without_spin_orbit_coupling_eV": 5.07, "spin_orbit_coupling_included": true, "bare_ionisation_energy_eV": 6.65, "bare_electron_affinity_eV": 0.41}, "fit": "2 cells of La₂SiO₅(10-1) on 5 of CaPdF₆(01-12), with [010] along [20-2-1], in 144.3 Å² and 392 atoms; the film is strained by +4.2% and −4.7% in the plane and +0.5% along its normal", "values": {"valence_offset_eV": 2.71, "conduction_offset_eV": 4.51, "work_of_separation_J_per_m2": 0.79, "shortest_distance_across_A": 2.29, "interface_dipole_eV": -1.11, "alignment": "staggered (type II), with the lower conduction edge in CaPdF₆ and the higher valence edge in La₂SiO₅"}, "standard_errors": {}, "definitions": {"valence_offset_eV": "The film's valence edge less the substrate's.", "conduction_offset_eV": "The film's conduction edge less the substrate's.", "work_of_separation_J_per_m2": "The energy to part the interface into two relaxed slabs, with the film still strained.", "shortest_distance_across_A": "The shortest distance between an atom of the substrate and one of the film.", "interface_dipole_eV": "How far joining raises the film's levels against the substrate's, from where a common vacuum level puts them."}, "search": ["the learned potential PET-MAD, with D3's dispersion, relaxed 32 placings, and has a work of separation of 1.25 J/m² for this one", "CaPdF₆ ends, before relaxing and in one cell of its face, in F, F₂ at 1.0 Å, CaPd at 1.7 Å, F₂ at 2.3 Å", "La₂SiO₅ ends, before relaxing and in one cell of its face, in O₂, O₃ at 0.4 Å, La₂Si at 1.0 Å, La₂Si at 1.3 Å"], "other_endings": [], "bonding": "shortest distance across 2.29 Å (O–Ca, the film's atom first); contacts within 1.17 times their covalent radii and 0.7 Å of both atoms' shortest: O–Ca 2.8 per nm² at 2.29–2.35 Å, La–F 9.0 per nm² at 2.47–3.02 Å", "structure": {"cell_A": [[5.058, 5.704, 0.0], [-15.174, 11.409, 0.0], [0.0, 0.0, 50.4]], "symbols": "F F F Ca Pd F F F F F F Ca Pd F F F F F F Ca Pd F F F F F F Ca Pd F F F F F F Ca Pd F F F F F F Ca Pd F F F F F F Ca Pd F F F F F F Ca Pd F F F F F F Ca Pd F F F F F F Ca Pd F F F F F F Ca Pd F F F F F F Ca Pd F F F F F F Ca Pd F F F F F F Ca Pd F F F F F F Ca Pd F F F F F F Ca Pd F F F F F F Ca Pd F F F F F F Ca Pd F F F F F F Ca Pd F F F F F F Ca Pd F F F F F F Ca Pd F F F F F F Ca Pd F F F F F F Ca Pd F F F F F F Ca Pd F F F F F F Ca Pd F F F O O O O O La La Si Si La La O O O O O O O O O O La La Si Si La La O O O O O O O O O O La La Si Si La La O O O O O O O O O O La La Si Si La La O O O O O O O O O O La La Si Si La La O O O O O O O O O O La La Si Si La La O O O O O O O O O O La La Si Si La La O O O O O O O O O O La La Si Si La La O O O O O O O O O O La La Si Si La La O O O O O O O O O O La La Si Si La La O O O O O O O O O O La La Si Si La La O O O O O O O O O O La La Si Si La La O O O O O", "substrate_atoms": 200, "positions_from_the_learned_potential_A": [[-11.74, 11.38, 6.71], [-9.08, 11.99, 7.72], [-8.26, 15.07, 7.7], [-10.02, 13.85, 8.47], [-12.6, 11.03, 8.34], [-6.84, 12.7, 8.98], [-11.06, 10.07, 8.95], [-13.44, 10.66, 10.05], [-9.23, 13.55, 10.5], [-6.59, 14.17, 11.49], [-5.75, 11.56, 11.54], [-12.65, 10.39, 12.16], [-10.12, 13.24, 12.16], [-9.43, 14.92, 12.78], [-8.57, 12.32, 12.82], [-5.91, 12.93, 13.85], [-11.79, 10.08, 14.24], [-14.19, 10.7, 15.27], [-8.28, 13.8, 15.31], [-10.12, 12.63, 15.93], [-12.65, 9.78, 15.93], [-6.9, 11.45, 16.54], [-11.1, 8.86, 16.59], [-8.44, 15.17, 17.61], [-9.26, 12.33, 18.0], [-6.6, 12.94, 19.03], [-10.8, 10.34, 19.08], [-7.59, 14.89, 19.63], [-10.1, 12.02, 19.69], [-9.41, 13.71, 20.28], [-13.59, 11.11, 20.31], [-6.01, 11.73, 21.33], [-11.42, 8.72, 21.61], [-8.73, 15.29, 22.44], [-8.27, 12.66, 22.58], [-10.08, 11.73, 23.59], [-7.37, 14.2, 23.2], [-11.55, 10.03, 24.04], [-5.97, 13.15, 24.08], [-8.5, 14.12, 24.76], [-6.68, 5.68, 6.71], [-4.02, 6.28, 7.72], [-3.2, 9.36, 7.7], [-4.96, 8.15, 8.47], [-2.48, 11.03, 8.34], [-1.78, 6.99, 8.98], [-0.94, 10.07, 8.95], [-3.33, 10.66, 10.05], [-4.17, 7.84, 10.5], [-1.53, 8.47, 11.49], [-0.69, 5.86, 11.54], [-2.53, 10.39, 12.16], [-5.06, 7.53, 12.16], [-4.37, 9.21, 12.78], [-3.51, 6.61, 12.82], [-0.86, 7.22, 13.85], [-1.67, 10.08, 14.24], [-4.07, 10.7, 15.27], [-3.22, 8.1, 15.31], [-5.06, 6.92, 15.93], [-2.53, 9.78, 15.93], [-1.84, 5.75, 16.54], [-0.99, 8.86, 16.59], [-3.38, 9.47, 17.61], [-4.2, 6.62, 18.0], [-1.54, 7.23, 19.03], [-5.75, 4.64, 19.08], [-2.51, 9.14, 19.6], [-5.04, 6.31, 19.69], [-4.32, 7.98, 20.29], [-3.62, 11.02, 20.56], [-0.85, 6.03, 21.38], [-1.71, 8.64, 21.74], [-4.23, 8.93, 22.75], [-2.92, 6.58, 23.32], [-5.15, 5.67, 23.51], [-2.54, 8.47, 23.45], [-2.28, 10.41, 23.56], [-0.8, 8.0, 24.21], [-3.39, 8.36, 25.18], [-6.68, 11.38, 6.71], [-4.02, 11.99, 7.72], [-8.26, 9.36, 7.7], [-10.02, 8.15, 8.47], [-7.54, 11.03, 8.34], [-6.84, 6.99, 8.98], [-6.0, 10.07, 8.95], [-8.38, 10.66, 10.05], [-9.23, 7.84, 10.5], [-6.59, 8.47, 11.49], [-5.75, 5.86, 11.54], [-7.59, 10.39, 12.16], [-5.06, 13.24, 12.16], [-9.43, 9.21, 12.78], [-8.57, 6.61, 12.82], [-5.91, 7.22, 13.85], [-6.73, 10.08, 14.24], [-9.13, 10.7, 15.27], [-8.28, 8.1, 15.31], [-5.06, 12.63, 15.93], [-7.59, 9.78, 15.93], [-6.9, 5.75, 16.54], [-6.04, 8.86, 16.59], [-8.44, 9.47, 17.61], [-4.2, 12.33, 18.0], [-6.6, 7.23, 19.03], [-5.75, 10.34, 19.08], [-7.59, 9.17, 19.63], [-5.08, 12.02, 19.67], [-9.38, 7.97, 20.28], [-8.53, 11.09, 20.28], [-5.87, 6.01, 21.43], [-6.53, 8.96, 21.78], [-8.72, 10.09, 22.78], [-8.46, 7.39, 22.77], [-4.53, 11.2, 22.8], [-7.45, 8.86, 23.45], [-6.29, 10.31, 24.18], [-6.26, 7.53, 24.23], [-8.56, 8.8, 25.04], [3.43, 5.68, 6.71], [-14.14, 11.99, 7.72], [1.86, 3.66, 7.7], [0.09, 2.44, 8.47], [2.58, 5.33, 8.34], [-11.89, 12.7, 8.98], [-11.06, 15.77, 8.95], [1.73, 4.96, 10.05], [0.89, 2.14, 10.5], [-11.65, 14.17, 11.49], [-10.81, 11.56, 11.54], [2.53, 4.68, 12.16], [-0.0, 1.83, 12.16], [0.69, 3.51, 12.78], [-13.63, 12.32, 12.82], [-10.97, 12.93, 13.85], [3.38, 4.38, 14.24], [0.99, 4.99, 15.27], [1.84, 2.39, 15.31], [-0.0, 1.22, 15.93], [2.53, 4.07, 15.93], [-11.96, 11.45, 16.54], [-11.1, 14.56, 16.59], [1.67, 3.76, 17.61], [-14.32, 12.33, 18.0], [-11.66, 12.94, 19.03], [-10.8, 16.04, 19.08], [2.54, 3.46, 19.66], [0.01, 0.6, 19.69], [0.74, 2.27, 20.32], [1.56, 5.39, 20.34], [-10.87, 11.73, 21.46], [-11.7, 14.46, 22.04], [0.94, 3.83, 22.55], [-13.37, 12.51, 23.1], [-10.14, 16.75, 23.44], [2.28, 2.92, 23.53], [2.81, 4.71, 24.09], [-11.43, 13.48, 24.6], [1.13, 3.04, 25.1], [-1.62, 5.68, 6.71], [1.04, 6.28, 7.72], [-3.2, 3.66, 7.7], [0.09, 8.15, 8.47], [-2.48, 5.33, 8.34], [3.28, 6.99, 8.98], [-0.94, 4.36, 8.95], [-3.33, 4.96, 10.05], [0.89, 7.84, 10.5], [-1.53, 2.76, 11.49], [4.37, 5.86, 11.54], [-2.53, 4.68, 12.16], [0.0, 7.53, 12.16], [-4.37, 3.51, 12.78], [1.54, 6.61, 12.82], [-0.86, 1.52, 13.85], [-1.67, 4.38, 14.24], [-4.07, 4.99, 15.27], [1.84, 8.1, 15.31], [-0.0, 6.92, 15.93], [-2.53, 4.07, 15.93], [3.22, 5.75, 16.54], [-0.99, 3.15, 16.59], [-3.38, 3.76, 17.61], [0.86, 6.62, 18.0], [-1.54, 1.53, 19.03], [-0.69, 4.64, 19.08], [-2.53, 3.46, 19.59], [0.01, 6.32, 19.68], [0.7, 8.0, 20.31], [-3.52, 5.37, 20.38], [4.27, 5.91, 21.41], [-1.73, 3.39, 21.71], [-3.83, 3.85, 23.41], [1.85, 6.99, 22.76], [-0.0, 5.86, 23.39], [-2.23, 2.79, 23.43], [-1.26, 4.22, 24.23], [-0.66, 1.73, 23.7], [-2.6, 2.15, 25.21], [-10.27, 12.52, 43.69], [-9.94, 8.18, 43.69], [0.43, 2.09, 43.46], [-7.79, 13.88, 43.33], [2.94, 4.79, 43.3], [-10.98, 10.28, 43.11], [-12.4, 13.93, 42.94], [-9.19, 13.32, 42.74], [-8.56, 8.31, 42.82], [-9.99, 16.84, 42.61], [-6.16, 12.07, 42.54], [-12.74, 11.56, 42.33], [-8.52, 9.84, 42.32], [-10.12, 14.54, 42.14], [-8.86, 12.44, 41.41], [-8.87, 7.17, 41.64], [-11.01, 9.89, 40.78], [-5.97, 10.44, 40.58], [-12.37, 13.79, 40.49], [-6.31, 12.95, 40.3], [-9.79, 16.61, 40.23], [-8.55, 10.63, 39.98], [-12.58, 11.53, 39.77], [-11.23, 8.7, 39.67], [1.96, 3.49, 39.6], [-9.92, 14.27, 39.56], [-4.12, 12.06, 39.36], [-10.31, 12.04, 38.97], [-6.99, 8.6, 38.99], [-7.51, 14.82, 38.84], [-9.85, 8.71, 38.8], [3.09, 4.01, 38.53], [-7.99, 11.02, 37.58], [-0.11, 0.61, 37.32], [-12.56, 11.62, 37.27], [-5.45, 12.1, 37.14], [-9.84, 14.37, 37.09], [-8.36, 8.69, 36.72], [-10.11, 12.09, 36.62], [-6.84, 11.55, 36.52], [-13.89, 12.04, 36.43], [-7.54, 14.92, 36.3], [3.66, 4.42, 36.15], [-10.32, 9.83, 35.89], [1.52, 2.06, 35.76], [-7.67, 12.64, 35.64], [-6.56, 10.3, 35.54], [-14.19, 10.86, 35.34], [-8.65, 8.14, 34.38], [-11.21, 14.41, 34.18], [-10.1, 12.07, 34.07], [-4.12, 11.24, 33.95], [-7.45, 14.88, 33.82], [-6.26, 8.89, 33.56], [-10.23, 9.79, 33.41], [-8.94, 6.96, 33.28], [-10.93, 13.16, 33.19], [-7.66, 12.62, 33.1], [-9.41, 16.02, 32.99], [-7.92, 10.34, 32.63], [-12.32, 12.61, 32.58], [-5.21, 13.09, 32.44], [0.04, 1.28, 32.4], [-9.78, 13.69, 32.13], [1.9, 3.59, 31.18], [-12.99, 10.2, 31.0], [-10.28, 9.98, 30.84], [-10.85, 16.26, 30.98], [-7.43, 12.61, 30.77], [-13.79, 12.63, 30.21], [-7.86, 10.4, 30.1], [3.12, 4.09, 30.22], [-11.67, 10.28, 30.03], [-5.18, 13.16, 29.87], [-9.12, 14.09, 29.73], [-7.93, 8.07, 29.57], [-11.8, 11.67, 29.28], [-5.34, 10.87, 29.21], [-11.46, 14.23, 29.43], [-11.84, 9.07, 28.94], [-14.75, 11.46, 28.31], [-9.18, 12.1, 28.45], [-7.82, 10.16, 27.58], [-9.4, 14.67, 27.32], [-4.97, 13.22, 27.48], [-11.42, 12.82, 27.26], [-7.72, 7.86, 27.11], [-9.34, 16.27, 27.0], [-8.59, 11.49, 27.05], [-5.43, 10.86, 26.71], [-11.66, 8.86, 26.47], [1.87, 2.62, 27.5], [-9.85, 11.27, 26.04], [4.7, 5.36, 25.91], [-12.89, 10.95, 26.49], [-7.37, 12.36, 26.45], [-2.68, 6.82, 43.69], [-2.35, 2.47, 43.69], [-7.16, 7.79, 43.46], [-0.2, 8.17, 43.33], [-4.65, 10.49, 43.3], [-3.39, 4.57, 43.11], [-4.81, 8.23, 42.94], [-1.61, 7.62, 42.74], [-0.97, 2.6, 42.82], [-2.41, 11.14, 42.61], [1.43, 6.36, 42.54], [-5.15, 5.86, 42.33], [-0.93, 4.14, 42.32], [-2.53, 8.84, 42.14], [-1.27, 6.73, 41.41], [-1.28, 1.47, 41.64], [-3.43, 4.18, 40.78], [1.62, 4.74, 40.58], [-4.78, 8.09, 40.49], [1.28, 7.24, 40.3], [-2.21, 10.91, 40.23], [-0.97, 4.93, 39.98], [-4.99, 5.83, 39.77], [-3.64, 2.99, 39.67], [-5.63, 9.2, 39.6], [-2.33, 8.57, 39.56], [3.46, 6.35, 39.36], [-2.72, 6.34, 38.97], [0.6, 2.9, 38.99], [0.08, 9.12, 38.84], [-2.26, 3.01, 38.8], [-4.49, 9.72, 38.53], [-0.4, 5.31, 37.58], [-7.69, 6.31, 37.32], [-4.97, 5.92, 37.27], [2.14, 6.4, 37.14], [-2.26, 8.67, 37.09], [-0.77, 2.99, 36.72], [-2.52, 6.38, 36.62], [0.75, 5.85, 36.52], [-6.3, 6.34, 36.43], [0.05, 9.22, 36.3], [-3.93, 10.12, 36.15], [-2.73, 4.13, 35.89], [-6.07, 7.76, 35.76], [-0.09, 6.94, 35.64], [1.03, 4.59, 35.54], [-6.6, 5.16, 35.34], [-1.06, 2.44, 34.38], [-3.62, 8.71, 34.18], [-2.51, 6.36, 34.07], [3.47, 5.54, 33.95], [0.14, 9.18, 33.82], [1.33, 3.18, 33.56], [-2.64, 4.08, 33.41], [-1.35, 1.26, 33.28], [-3.34, 7.45, 33.19], [-0.07, 6.92, 33.1], [-1.82, 10.32, 32.99], [-0.34, 4.63, 32.63], [-4.73, 6.9, 32.58], [2.38, 7.39, 32.44], [-7.55, 6.99, 32.4], [-2.19, 7.99, 32.13], [-5.69, 9.29, 31.18], [-5.37, 4.55, 30.94], [-2.66, 4.11, 30.92], [-3.18, 10.43, 30.83], [0.06, 6.91, 30.78], [-5.99, 6.95, 30.32], [-0.23, 4.63, 30.12], [-4.51, 9.81, 30.15], [-3.97, 4.56, 30.05], [2.36, 7.37, 29.91], [-1.58, 8.36, 29.73], [-0.52, 2.4, 29.53], [-3.73, 6.01, 29.44], [2.24, 5.07, 29.23], [-4.08, 8.49, 29.32], [-4.23, 3.39, 28.94], [-6.27, 6.06, 28.06], [-0.95, 6.79, 28.04], [-0.23, 4.35, 27.6], [-1.73, 9.2, 27.43], [2.39, 7.18, 27.54], [-3.97, 7.01, 27.21], [-0.36, 2.05, 26.98], [-1.65, 10.71, 26.86], [-0.98, 5.61, 26.9], [2.16, 4.88, 26.81], [0.55, 8.48, 26.61], [-5.53, 8.63, 26.86], [-2.49, 5.29, 26.47], [-3.06, 11.26, 26.29], [-5.41, 5.08, 25.85], [0.16, 6.09, 25.79]], "relaxed_positions_A": [[-11.74, 11.38, 6.71], [-9.08, 11.99, 7.72], [-8.26, 15.07, 7.7], [-10.02, 13.85, 8.47], [-12.6, 11.03, 8.34], [-6.84, 12.7, 8.98], [-11.06, 10.07, 8.95], [-13.44, 10.66, 10.05], [-9.23, 13.55, 10.5], [-6.59, 14.17, 11.49], [-5.75, 11.56, 11.54], [-12.65, 10.39, 12.16], [-10.12, 13.24, 12.16], [-9.43, 14.92, 12.78], [-8.57, 12.32, 12.82], [-5.91, 12.93, 13.85], [-11.79, 10.08, 14.24], [-14.19, 10.7, 15.27], [-8.28, 13.8, 15.31], [-10.12, 12.63, 15.93], [-12.65, 9.78, 15.93], [-6.9, 11.45, 16.54], [-11.1, 8.86, 16.59], [-8.44, 15.17, 17.61], [-9.26, 12.33, 18.0], [-6.6, 12.94, 19.03], [-10.8, 10.34, 19.08], [-7.59, 14.89, 19.69], [-10.11, 12.02, 19.69], [-9.43, 13.72, 20.25], [-13.58, 11.14, 20.28], [-5.95, 11.72, 21.35], [-11.43, 8.71, 21.58], [-8.73, 15.34, 22.42], [-8.31, 12.7, 22.54], [-10.02, 11.7, 23.72], [-7.39, 14.22, 23.18], [-11.54, 10.02, 24.0], [-5.99, 13.12, 23.98], [-8.54, 14.15, 24.71], [-6.68, 5.68, 6.71], [-4.02, 6.28, 7.72], [-3.2, 9.36, 7.7], [-4.96, 8.15, 8.47], [-2.48, 11.03, 8.34], [-1.78, 6.99, 8.98], [-0.94, 10.07, 8.95], [-3.33, 10.66, 10.05], [-4.17, 7.84, 10.5], [-1.53, 8.47, 11.49], [-0.69, 5.86, 11.54], [-2.53, 10.39, 12.16], [-5.06, 7.53, 12.16], [-4.37, 9.21, 12.78], [-3.51, 6.61, 12.82], [-0.86, 7.22, 13.85], [-1.67, 10.08, 14.24], [-4.07, 10.7, 15.27], [-3.22, 8.1, 15.31], [-5.06, 6.92, 15.93], [-2.53, 9.78, 15.93], [-1.84, 5.75, 16.54], [-0.99, 8.86, 16.59], [-3.38, 9.47, 17.61], [-4.2, 6.62, 18.0], [-1.54, 7.23, 19.03], [-5.75, 4.64, 19.08], [-2.51, 9.16, 19.67], [-5.05, 6.31, 19.69], [-4.34, 7.97, 20.26], [-3.58, 11.06, 20.49], [-0.85, 6.01, 21.36], [-1.69, 8.65, 21.7], [-4.22, 9.09, 22.61], [-3.01, 6.65, 23.25], [-5.14, 5.64, 23.62], [-2.6, 8.53, 23.42], [-2.28, 10.45, 23.54], [-0.94, 7.98, 24.25], [-3.54, 8.47, 25.08], [-6.68, 11.38, 6.71], [-4.02, 11.99, 7.72], [-8.26, 9.36, 7.7], [-10.02, 8.15, 8.47], [-7.54, 11.03, 8.34], [-6.84, 6.99, 8.98], [-6.0, 10.07, 8.95], [-8.38, 10.66, 10.05], [-9.23, 7.84, 10.5], [-6.59, 8.47, 11.49], [-5.75, 5.86, 11.54], [-7.59, 10.39, 12.16], [-5.06, 13.24, 12.16], [-9.43, 9.21, 12.78], [-8.57, 6.61, 12.82], [-5.91, 7.22, 13.85], [-6.73, 10.08, 14.24], [-9.13, 10.7, 15.27], [-8.28, 8.1, 15.31], [-5.06, 12.63, 15.93], [-7.59, 9.78, 15.93], [-6.9, 5.75, 16.54], [-6.04, 8.86, 16.59], [-8.44, 9.47, 17.61], [-4.2, 12.33, 18.0], [-6.6, 7.23, 19.03], [-5.75, 10.34, 19.08], [-7.58, 9.18, 19.68], [-5.07, 12.02, 19.68], [-9.4, 7.98, 20.23], [-8.53, 11.12, 20.26], [-5.85, 5.99, 21.41], [-6.54, 8.99, 21.71], [-8.73, 10.1, 22.75], [-8.44, 7.42, 22.67], [-4.55, 11.3, 23.0], [-7.43, 8.87, 23.4], [-6.32, 10.32, 24.14], [-6.21, 7.55, 24.09], [-8.5, 8.77, 24.99], [3.43, 5.68, 6.71], [-14.14, 11.99, 7.72], [1.86, 3.66, 7.7], [0.09, 2.44, 8.47], [2.58, 5.33, 8.34], [-11.89, 12.7, 8.98], [-11.06, 15.77, 8.95], [1.73, 4.96, 10.05], [0.89, 2.14, 10.5], [-11.65, 14.17, 11.49], [-10.81, 11.56, 11.54], [2.53, 4.68, 12.16], [0.0, 1.83, 12.16], [0.69, 3.51, 12.78], [-13.63, 12.32, 12.82], [-10.97, 12.93, 13.85], [3.38, 4.38, 14.24], [0.99, 4.99, 15.27], [1.84, 2.39, 15.31], [0.0, 1.22, 15.93], [2.53, 4.07, 15.93], [-11.96, 11.45, 16.54], [-11.1, 14.56, 16.59], [1.67, 3.76, 17.61], [-14.32, 12.33, 18.0], [-11.66, 12.94, 19.03], [-10.8, 16.04, 19.08], [2.55, 3.45, 19.74], [0.01, 0.6, 19.69], [0.7, 2.27, 20.3], [1.56, 5.41, 20.3], [-10.86, 11.72, 21.44], [-11.77, 14.47, 21.88], [0.92, 3.86, 22.56], [-13.42, 12.54, 23.01], [-10.09, 16.77, 23.6], [2.29, 2.92, 23.47], [2.87, 4.67, 24.05], [-11.42, 13.46, 24.47], [1.25, 2.94, 25.09], [-1.62, 5.68, 6.71], [1.04, 6.28, 7.72], [-3.2, 3.66, 7.7], [0.09, 8.15, 8.47], [-2.48, 5.33, 8.34], [3.28, 6.99, 8.98], [-0.94, 4.36, 8.95], [-3.33, 4.96, 10.05], [0.89, 7.84, 10.5], [-1.53, 2.76, 11.49], [4.37, 5.86, 11.54], [-2.53, 4.68, 12.16], [0.0, 7.53, 12.16], [-4.37, 3.51, 12.78], [1.54, 6.61, 12.82], [-0.86, 1.52, 13.85], [-1.67, 4.38, 14.24], [-4.07, 4.99, 15.27], [1.84, 8.1, 15.31], [0.0, 6.92, 15.93], [-2.53, 4.07, 15.93], [3.22, 5.75, 16.54], [-0.99, 3.15, 16.59], [-3.38, 3.76, 17.61], [0.86, 6.62, 18.0], [-1.54, 1.53, 19.03], [-0.69, 4.64, 19.08], [-2.53, 3.45, 19.63], [0.0, 6.31, 19.68], [0.69, 8.0, 20.28], [-3.52, 5.38, 20.34], [4.28, 5.91, 21.39], [-1.8, 3.37, 21.69], [-3.9, 3.79, 23.39], [1.79, 6.96, 22.76], [-0.07, 5.88, 23.46], [-2.28, 2.75, 23.44], [-1.32, 4.2, 24.2], [-0.69, 1.74, 23.61], [-2.62, 2.12, 25.21], [-10.28, 12.54, 43.73], [-9.95, 8.19, 43.74], [0.42, 2.11, 43.51], [-7.8, 13.89, 43.38], [2.92, 4.8, 43.34], [-10.99, 10.29, 43.15], [-12.41, 13.95, 42.99], [-9.21, 13.34, 42.79], [-8.57, 8.32, 42.87], [-10.01, 16.86, 42.65], [-6.17, 12.08, 42.58], [-12.75, 11.57, 42.38], [-8.53, 9.86, 42.37], [-10.13, 14.56, 42.19], [-8.87, 12.45, 41.46], [-8.88, 7.19, 41.68], [-11.03, 9.9, 40.83], [-5.98, 10.46, 40.63], [-12.38, 13.81, 40.53], [-6.32, 12.96, 40.35], [-9.81, 16.63, 40.28], [-8.57, 10.65, 40.03], [-12.59, 11.55, 39.82], [-11.24, 8.71, 39.72], [1.94, 3.51, 39.65], [-9.93, 14.29, 39.61], [-4.13, 12.07, 39.4], [-10.32, 12.06, 39.02], [-7.0, 8.62, 39.03], [-7.52, 14.84, 38.89], [-9.86, 8.73, 38.85], [3.08, 4.03, 38.58], [-8.0, 11.03, 37.63], [-0.12, 0.63, 37.37], [-12.57, 11.64, 37.32], [-5.46, 12.11, 37.18], [-9.86, 14.39, 37.14], [-8.37, 8.71, 36.77], [-10.12, 12.1, 36.66], [-6.85, 11.57, 36.57], [-13.9, 12.06, 36.48], [-7.55, 14.94, 36.35], [3.65, 4.43, 36.2], [-10.33, 9.85, 35.94], [1.51, 2.07, 35.8], [-7.69, 12.66, 35.69], [-6.57, 10.31, 35.58], [-14.2, 10.88, 35.39], [-8.66, 8.16, 34.42], [-11.22, 14.43, 34.22], [-10.11, 12.08, 34.11], [-4.13, 11.26, 34.0], [-7.46, 14.9, 33.87], [-6.27, 8.9, 33.61], [-10.24, 9.8, 33.46], [-8.95, 6.98, 33.33], [-10.94, 13.17, 33.24], [-7.67, 12.64, 33.14], [-9.42, 16.04, 33.04], [-7.93, 10.35, 32.67], [-12.33, 12.62, 32.62], [-5.22, 13.11, 32.49], [0.03, 1.3, 32.45], [-9.79, 13.71, 32.18], [1.89, 3.6, 31.23], [-13.0, 10.22, 31.0], [-10.28, 9.95, 30.81], [-10.84, 16.25, 30.92], [-7.45, 12.63, 30.76], [-13.76, 12.62, 30.33], [-7.85, 10.4, 30.21], [3.09, 4.11, 30.23], [-11.67, 10.28, 30.03], [-5.19, 13.18, 29.97], [-9.16, 14.1, 29.81], [-7.95, 8.07, 29.58], [-11.78, 11.67, 29.27], [-5.38, 10.89, 29.24], [-11.54, 14.23, 29.41], [-11.87, 9.06, 28.95], [-14.67, 11.52, 28.3], [-9.18, 12.18, 28.38], [-7.79, 10.2, 27.61], [-9.39, 14.72, 27.28], [-5.0, 13.23, 27.48], [-11.43, 12.82, 27.27], [-7.74, 7.9, 27.18], [-9.33, 16.31, 26.98], [-8.58, 11.5, 27.03], [-5.43, 10.88, 26.8], [-11.74, 8.84, 26.54], [1.9, 2.72, 27.41], [-9.84, 11.24, 26.02], [4.68, 5.41, 25.92], [-12.89, 10.97, 26.41], [-7.38, 12.32, 26.31], [-2.7, 6.83, 43.73], [-2.36, 2.49, 43.74], [-7.17, 7.81, 43.51], [-0.21, 8.19, 43.38], [-4.66, 10.51, 43.34], [-3.41, 4.59, 43.15], [-4.82, 8.24, 42.99], [-1.62, 7.63, 42.79], [-0.98, 2.62, 42.87], [-2.42, 11.15, 42.65], [1.42, 6.38, 42.58], [-5.17, 5.87, 42.38], [-0.94, 4.15, 42.37], [-2.55, 8.86, 42.19], [-1.28, 6.75, 41.46], [-1.3, 1.49, 41.68], [-3.44, 4.2, 40.83], [1.61, 4.75, 40.63], [-4.8, 8.11, 40.53], [1.27, 7.26, 40.35], [-2.22, 10.92, 40.28], [-0.98, 4.94, 40.03], [-5.0, 5.84, 39.82], [-3.65, 3.01, 39.72], [-5.64, 9.21, 39.65], [-2.34, 8.58, 39.61], [3.45, 6.37, 39.4], [-2.74, 6.35, 39.02], [0.58, 2.91, 39.03], [0.07, 9.13, 38.89], [-2.27, 3.03, 38.85], [-4.5, 9.73, 38.58], [-0.41, 5.33, 37.63], [-7.7, 6.33, 37.37], [-4.98, 5.93, 37.32], [2.12, 6.41, 37.18], [-2.27, 8.68, 37.14], [-0.79, 3.0, 36.77], [-2.54, 6.4, 36.66], [0.74, 5.86, 36.57], [-6.32, 6.35, 36.48], [0.03, 9.23, 36.35], [-3.94, 10.13, 36.2], [-2.74, 4.14, 35.94], [-6.08, 7.78, 35.8], [-0.1, 6.95, 35.69], [1.02, 4.61, 35.58], [-6.61, 5.17, 35.39], [-1.07, 2.46, 34.42], [-3.63, 8.72, 34.22], [-2.52, 6.38, 34.11], [3.46, 5.55, 34.0], [0.12, 9.19, 33.87], [1.32, 3.2, 33.61], [-2.65, 4.1, 33.46], [-1.36, 1.27, 33.33], [-3.36, 7.47, 33.24], [-0.08, 6.93, 33.14], [-1.83, 10.33, 33.04], [-0.35, 4.65, 32.67], [-4.74, 6.92, 32.62], [2.36, 7.4, 32.49], [-7.56, 7.0, 32.45], [-2.21, 8.0, 32.18], [-5.7, 9.3, 31.23], [-5.38, 4.57, 30.93], [-2.67, 4.1, 30.9], [-3.18, 10.44, 30.78], [0.05, 6.9, 30.75], [-6.01, 6.95, 30.4], [-0.23, 4.63, 30.23], [-4.54, 9.81, 30.18], [-3.98, 4.57, 30.06], [2.34, 7.39, 30.0], [-1.62, 8.39, 29.79], [-0.5, 2.38, 29.52], [-3.73, 6.02, 29.45], [2.2, 5.1, 29.25], [-4.16, 8.5, 29.3], [-4.26, 3.39, 28.95], [-6.26, 6.13, 28.01], [-1.08, 6.88, 27.93], [-0.26, 4.42, 27.63], [-1.8, 9.28, 27.44], [2.36, 7.22, 27.55], [-3.95, 7.04, 27.25], [-0.37, 2.09, 27.13], [-1.67, 10.76, 26.84], [-1.03, 5.64, 26.88], [2.14, 4.96, 26.83], [0.49, 8.5, 26.68], [-5.53, 8.62, 26.71], [-2.52, 5.29, 26.39], [-3.07, 11.33, 26.21], [-5.43, 5.06, 25.82], [0.13, 6.09, 25.76]], "largest_force_eV_per_A": 0.072}, "run_times": ["structure search with the learned potential PET-MAD and D3 (392 atoms): 1,924 s on 16 vCPUs (AMD EPYC).", "r²SCAN+rVV10 potentials and edges of a bulk crystal in our DFT code, 2 runs (8 to 32 atoms): 11 to 19 s each on 16 vCPUs (Intel Xeon).", "HSE06 band edges of a bulk crystal in our DFT code (8 atoms): 24 s on 16 vCPUs (AMD EPYC).", "HSE06 band edges of a bulk crystal in our DFT code (32 atoms): 12 s on 60 vCPUs (AMD EPYC).", "r²SCAN+rVV10 relaxation of a slab in our DFT code, 3 runs (192 to 392 atoms): 185 to 3,367 s each on 16 vCPUs (AMD EPYC, Intel Xeon).", "r²SCAN+rVV10 single point of a slab in our DFT code (392 atoms): 739 s on 60 vCPUs (AMD EPYC).", "r²SCAN+rVV10 single point of a slab in our DFT code, 2 runs (192 to 200 atoms): 195 to 253 s each on 16 vCPUs (AMD EPYC)."]}